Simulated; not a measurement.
{"series": "Thermal ALD from Ni(CO)4 and SiH2I2", "what_changes": "the film or its face", "about": "These values are gathered from the members' own records, and the series may have further members that aren't given here. A pair of members is compared in the methods that have both. The methods disagree on it if two put it in opposite orders, each by more than any stated margin, and it's otherwise too close to tell if one is within that margin. Signs are counted likewise. A percentage is null where the mean size is within the margin. Agreement between methods doesn't show that they're right.", "quantities": [{"quantity": "the lowest temperature at which the film grows, limited or not, in K", "methods_and_checks": ["Our own mean-field simulations of thermal ALD on one face of the film, every 25 °C from 50 to 650 °C, with rate constants from plane-wave DFT: rev-vdW-DF2's structures and vibrations, and each functional's single points. Doses are 10 Pa of the precursor for 2 s and 100 Pa of each co-reactant for 10 s. optB88-vdW is close kin to rev-vdW-DF2, and RPBE has no dispersion, which can give a molecule a false barrier to landing. The model has only the film's own surface and buries free carbon only where a quantity says so, so it can miss the decomposition that ends a real window. It assumes that by-products never return, so that an uphill cycle can run, that a dose of Si or B limits itself, and that just one layer of a compound film can react in a cycle, and mixes freely. It also assumes that H and a co-reactant's own species don't crowd the precursor's, though in DFT's layers they do. Many windows rest on that, so a note gives rev-vdW-DF2's value with shared crowding where it differs. Each cycle has its own list of steps, whose choice can change a carbon-bearing precursor's growth hundreds of times, and decide whether there is any. A full layer can jam, since a step's products need their whole size in it, which can give a false lack of growth. Growth can be very sensitive to those sizes: making one residue 7% smaller cut one cycle's a hundredfold, and giving fragments that differ only in H their own sizes, in place of one, moved some onsets by over 200 K, in several functionals alike. Growth counts as the film's where it's near its composition, the precursor doesn't go on depositing with its residues, and no one foreign solid stays favoured, with over one atom a nm² of its foreign elements on the face, through all the doses (in unlimited growth, the precursor's) of the last cycle, or of most of the last ones where they swing. One usually is after some dose, so a real film may be impure. Growth doesn't count as self-limited where a longer dose of the precursor, or of a co-reactant with Al or Zn, was found to raise the deposit steeply, to several layers. All four functionals put every checked deposition from a halide, a carbonyl or RuO4 too far uphill, by about half of its enthalpy's mean size, so a lack of growth, or etching, may be false even where they agree. This model missed our pass mark against published processes (70% of each outcome right, and temperatures within 50 K, better than guessing their median and 75% in order). So did an earlier version, whose cases guided its changes. It ran at its own doses, on flat faces, and is fitted to no case, but wasn't built blind to any. Growth counted, self-limited or not, at any temperature that the paper tried, unless one foreign solid stayed favoured. The figures are rev-vdW-DF2's. Its new cases are too few for a pass. Of 6 processes that grew the metal, it grew it in 3, but all of those are just old cases with one more dose. In 6 that grew an oxide or a nitride, it grew no metal, but nothing else either. For 7 precursors, its temperatures of decomposition were a mean 219 K from the published ones (42% of the absolute temperature; +162 K with its sign), or 120 K (23%; +40 K) if their carbon can become graphite, against 85 K for guessing their median. Many of the published ones are only upper bounds, and one is disputed. On the old cases, which are no test of the changes, it grew the metal in 19 of the 24 that did (RPBE in 4, and rev-vdW-DF2 in 2 if every adsorbate crowds every other), and wrongly in 3 of the 11 that didn't. It was off by 78 K (16%; +58 K) in 18 lowest reported temperatures of growth, against 47 K for guessing, and by 267 K (50%; +255 K) in 8 of decomposition, or 126 K (24%; +37 K) with graphite, against 86 K. Temperatures outside 50 to 650 °C count as those ends, and without graphite 9 of the 15 precursors didn't decompose below 650 °C. Most of the processes that grew the metal burn the ligands of Ru, Rh or Ir, and none confirms the model's growth from a chloride, or of a silicide or an aluminide. The model also missed our pass mark on published processes for Co, Cu, Ni, Pt, W and four nitrides, with no silicide or aluminide among them. They were listed beforehand, but the model was then changed after runs on closely related cycles, and a few weren't calculated. In rev-vdW-DF2 it grew the metal in 13 of 15 that did (7 if every adsorbate crowds every other, and 4 in RPBE), though two of those were only a Cu precursor's own decomposition. The count stayed at 13 until more of nitrogen's steps were added, which made it 14, but that came after these results had been seen, so the gain is no test. It grew the metal in just 2 of 12 more that had been set aside as poorer tests. It grew a conducting nitride in 2 of 10 that did, and only from 450 °C. Of 28 that gave an oxide, another nitride or nothing, it wrongly grew the conductor in 11 (4 with that crowding), and nothing in 14. With O₂ or O₃ as the only co-reactant, all 12 processes of Co, Cu, Ni and W really gave oxides, but it gave the metal in 7. It was off by a mean 122 K (23% of the absolute temperature; +89 K with its sign) in 11 lowest reported temperatures of growth, most of all on the nitrides, against 79 K for guessing their median. In 11 temperatures of decomposition, many only bounds and none on Cu or Ni, it was off by 264 K (51%; +264 K), or 135 K (26%; +84 K) with graphite, against 66 K. Those figures count as 650 °C the 2 that didn't grow below that, and the 7 that didn't decompose (1 with graphite)."], "members": [{"member": "NiSi(010)", "note": "None up to 923 K in rev-vdW-DF2, r²SCAN+rVV10 and optB88-vdW. At 425 °C in RPBE the deposit's ratio of Si to Ni is over an eighth off 1, so some or all of it is another silicide or the metal, though it counts as NiSi. Any metal from the precursor by itself grows at this compound face's rates, though it would soon cover the face, so such growth may be false. The precursor's carbon has no sink in the model's main runs, so any that stays shuts the face, and limits the growth by assumption. A lack of deposition by the precursor alone, or a window's upper end, is therefore no sign that it's stable. In the other limit, if its carbon can also become graphite with no barrier, which may be too easy, the precursor alone first goes on depositing at 50 °C in rev-vdW-DF2. Only bare C atoms and chains become graphite, so any other fragments can jam the face, and delay that by over 100 K. Near or below the simulated amounts of Ni*, DFT's layers rebuild the face or react, so their saturation is unsure, and a real face may go on reacting.", "RPBE": 548.0}, {"member": "NiSi(111)", "note": "None up to 923 K in rev-vdW-DF2, r²SCAN+rVV10, optB88-vdW and RPBE. With shared crowding, 598 K. The cycles already deposit from 623 K in r²SCAN+rVV10 (solid SiO2), and only the favouring of that solid keeps this from counting. How much of it would form wasn't calculated. Any metal from the precursor by itself grows at this compound face's rates, though it would soon cover the face, so such growth may be false. The precursor's carbon has no sink in the model's main runs, so any that stays shuts the face, and limits the growth by assumption. A lack of deposition by the precursor alone, or a window's upper end, is therefore no sign that it's stable. In the other limit, if its carbon can also become graphite with no barrier, which may be too easy, the precursor alone first goes on depositing at 250 °C in rev-vdW-DF2. Only bare C atoms and chains become graphite, so any other fragments can jam the face, and delay that by over 100 K. "}, {"member": "NiSi₂(111)", "note": "None up to 923 K in RPBE. With shared crowding, none. Any metal from the precursor by itself grows at this compound face's rates, though it would soon cover the face, so such growth may be false. The precursor's carbon has no sink in the model's main runs, so any that stays shuts the face, and limits the growth by assumption. A lack of deposition by the precursor alone, or a window's upper end, is therefore no sign that it's stable. In the other limit, if its carbon can also become graphite with no barrier, which may be too easy, the precursor alone first goes on depositing at 275 °C in rev-vdW-DF2. Only bare C atoms and chains become graphite, so any other fragments can jam the face, and delay that by over 100 K. Near or below the simulated amounts of Ni*, DFT's layers rebuild the face or react, so their saturation is unsure, and a real face may go on reacting.", "rev-vdW-DF2": 573.0, "r²SCAN+rVV10": 773.0, "optB88-vdW": 573.0}, {"member": "δ-Ni₂Si(100)", "note": "None up to 923 K in r²SCAN+rVV10 and optB88-vdW. Perhaps lower in rev-vdW-DF2. With shared crowding, 698 K. The cycles already deposit from 623 K in r²SCAN+rVV10 (solid C), and only the favouring of that solid keeps this from counting. How much of it would form wasn't calculated. Any metal from the precursor by itself grows at this compound face's rates, though it would soon cover the face, so such growth may be false. The precursor's carbon has no sink in the model's main runs, so any that stays shuts the face, and limits the growth by assumption. A lack of deposition by the precursor alone, or a window's upper end, is therefore no sign that it's stable. In the other limit, if its carbon can also become graphite with no barrier, which may be too easy, the precursor alone first goes on depositing at 50 °C in rev-vdW-DF2. Only bare C atoms and chains become graphite, so any other fragments can jam the face, and delay that by over 100 K. NiI2 leaves as fast as its vapour pressure in the model allows at 275 to 400 °C in r²SCAN+rVV10. That rate is an upper bound, and the pressure can be several powers of ten off, so any etching, onset or end of growth there is unsure. Near or below the simulated amounts of Si*, DFT's layers rebuild the face or react, so their saturation is unsure, and a real face may go on reacting.", "rev-vdW-DF2": 323.0, "RPBE": 923.0}]}, {"quantity": "the lowest temperature at which the precursor by itself goes on depositing its metal, or a carbide, nitride, oxide or phosphide of it, in K", "methods_and_checks": ["Our own mean-field simulations of thermal ALD on one face of the film, every 25 °C from 50 to 650 °C, with rate constants from plane-wave DFT: rev-vdW-DF2's structures and vibrations, and each functional's single points. Doses are 10 Pa of the precursor for 2 s and 100 Pa of each co-reactant for 10 s. optB88-vdW is close kin to rev-vdW-DF2, and RPBE has no dispersion, which can give a molecule a false barrier to landing. The model has only the film's own surface and buries free carbon only where a quantity says so, so it can miss the decomposition that ends a real window. It assumes that by-products never return, so that an uphill cycle can run, that a dose of Si or B limits itself, and that just one layer of a compound film can react in a cycle, and mixes freely. It also assumes that H and a co-reactant's own species don't crowd the precursor's, though in DFT's layers they do. Many windows rest on that, so a note gives rev-vdW-DF2's value with shared crowding where it differs. Each cycle has its own list of steps, whose choice can change a carbon-bearing precursor's growth hundreds of times, and decide whether there is any. A full layer can jam, since a step's products need their whole size in it, which can give a false lack of growth. Growth can be very sensitive to those sizes: making one residue 7% smaller cut one cycle's a hundredfold, and giving fragments that differ only in H their own sizes, in place of one, moved some onsets by over 200 K, in several functionals alike. Growth counts as the film's where it's near its composition, the precursor doesn't go on depositing with its residues, and no one foreign solid stays favoured, with over one atom a nm² of its foreign elements on the face, through all the doses (in unlimited growth, the precursor's) of the last cycle, or of most of the last ones where they swing. One usually is after some dose, so a real film may be impure. Growth doesn't count as self-limited where a longer dose of the precursor, or of a co-reactant with Al or Zn, was found to raise the deposit steeply, to several layers. All four functionals put every checked deposition from a halide, a carbonyl or RuO4 too far uphill, by about half of its enthalpy's mean size, so a lack of growth, or etching, may be false even where they agree. This model missed our pass mark against published processes (70% of each outcome right, and temperatures within 50 K, better than guessing their median and 75% in order). So did an earlier version, whose cases guided its changes. It ran at its own doses, on flat faces, and is fitted to no case, but wasn't built blind to any. Growth counted, self-limited or not, at any temperature that the paper tried, unless one foreign solid stayed favoured. The figures are rev-vdW-DF2's. Its new cases are too few for a pass. Of 6 processes that grew the metal, it grew it in 3, but all of those are just old cases with one more dose. In 6 that grew an oxide or a nitride, it grew no metal, but nothing else either. For 7 precursors, its temperatures of decomposition were a mean 219 K from the published ones (42% of the absolute temperature; +162 K with its sign), or 120 K (23%; +40 K) if their carbon can become graphite, against 85 K for guessing their median. Many of the published ones are only upper bounds, and one is disputed. On the old cases, which are no test of the changes, it grew the metal in 19 of the 24 that did (RPBE in 4, and rev-vdW-DF2 in 2 if every adsorbate crowds every other), and wrongly in 3 of the 11 that didn't. It was off by 78 K (16%; +58 K) in 18 lowest reported temperatures of growth, against 47 K for guessing, and by 267 K (50%; +255 K) in 8 of decomposition, or 126 K (24%; +37 K) with graphite, against 86 K. Temperatures outside 50 to 650 °C count as those ends, and without graphite 9 of the 15 precursors didn't decompose below 650 °C. Most of the processes that grew the metal burn the ligands of Ru, Rh or Ir, and none confirms the model's growth from a chloride, or of a silicide or an aluminide. The model also missed our pass mark on published processes for Co, Cu, Ni, Pt, W and four nitrides, with no silicide or aluminide among them. They were listed beforehand, but the model was then changed after runs on closely related cycles, and a few weren't calculated. In rev-vdW-DF2 it grew the metal in 13 of 15 that did (7 if every adsorbate crowds every other, and 4 in RPBE), though two of those were only a Cu precursor's own decomposition. The count stayed at 13 until more of nitrogen's steps were added, which made it 14, but that came after these results had been seen, so the gain is no test. It grew the metal in just 2 of 12 more that had been set aside as poorer tests. It grew a conducting nitride in 2 of 10 that did, and only from 450 °C. Of 28 that gave an oxide, another nitride or nothing, it wrongly grew the conductor in 11 (4 with that crowding), and nothing in 14. With O₂ or O₃ as the only co-reactant, all 12 processes of Co, Cu, Ni and W really gave oxides, but it gave the metal in 7. It was off by a mean 122 K (23% of the absolute temperature; +89 K with its sign) in 11 lowest reported temperatures of growth, most of all on the nitrides, against 79 K for guessing their median. In 11 temperatures of decomposition, many only bounds and none on Cu or Ni, it was off by 264 K (51%; +264 K), or 135 K (26%; +84 K) with graphite, against 66 K. Those figures count as 650 °C the 2 that didn't grow below that, and the 7 that didn't decompose (1 with graphite)."], "members": [{"member": "NiSi(010)", "note": "Perhaps lower in rev-vdW-DF2 and optB88-vdW. Any metal from the precursor by itself grows at this compound face's rates, though it would soon cover the face, so such growth may be false. The precursor's carbon has no sink in the model's main runs, so any that stays shuts the face, and limits the growth by assumption. A lack of deposition by the precursor alone, or a window's upper end, is therefore no sign that it's stable. In the other limit, if its carbon can also become graphite with no barrier, which may be too easy, the precursor alone first goes on depositing at 50 °C in rev-vdW-DF2. Only bare C atoms and chains become graphite, so any other fragments can jam the face, and delay that by over 100 K. Near or below the simulated amounts of Ni*, DFT's layers rebuild the face or react, so their saturation is unsure, and a real face may go on reacting.", "rev-vdW-DF2": 323.0, "r²SCAN+rVV10": 348.0, "optB88-vdW": 323.0, "RPBE": 598.0}, {"member": "NiSi(111)", "note": "No temperature can be given in RPBE. Any metal from the precursor by itself grows at this compound face's rates, though it would soon cover the face, so such growth may be false. The precursor's carbon has no sink in the model's main runs, so any that stays shuts the face, and limits the growth by assumption. A lack of deposition by the precursor alone, or a window's upper end, is therefore no sign that it's stable. In the other limit, if its carbon can also become graphite with no barrier, which may be too easy, the precursor alone first goes on depositing at 250 °C in rev-vdW-DF2. Only bare C atoms and chains become graphite, so any other fragments can jam the face, and delay that by over 100 K.", "rev-vdW-DF2": 523.0, "r²SCAN+rVV10": 548.0, "optB88-vdW": 548.0}, {"member": "NiSi₂(111)", "note": "No temperature can be given in RPBE. With shared crowding, none. Any metal from the precursor by itself grows at this compound face's rates, though it would soon cover the face, so such growth may be false. The precursor's carbon has no sink in the model's main runs, so any that stays shuts the face, and limits the growth by assumption. A lack of deposition by the precursor alone, or a window's upper end, is therefore no sign that it's stable. In the other limit, if its carbon can also become graphite with no barrier, which may be too easy, the precursor alone first goes on depositing at 275 °C in rev-vdW-DF2. Only bare C atoms and chains become graphite, so any other fragments can jam the face, and delay that by over 100 K. Near or below the simulated amounts of Ni*, DFT's layers rebuild the face or react, so their saturation is unsure, and a real face may go on reacting.", "rev-vdW-DF2": 548.0, "r²SCAN+rVV10": 548.0, "optB88-vdW": 498.0}, {"member": "δ-Ni₂Si(100)", "note": "Perhaps lower in rev-vdW-DF2, r²SCAN+rVV10, optB88-vdW and RPBE. Any metal from the precursor by itself grows at this compound face's rates, though it would soon cover the face, so such growth may be false. The precursor's carbon has no sink in the model's main runs, so any that stays shuts the face, and limits the growth by assumption. A lack of deposition by the precursor alone, or a window's upper end, is therefore no sign that it's stable. In the other limit, if its carbon can also become graphite with no barrier, which may be too easy, the precursor alone first goes on depositing at 50 °C in rev-vdW-DF2. Only bare C atoms and chains become graphite, so any other fragments can jam the face, and delay that by over 100 K.", "rev-vdW-DF2": 323.0, "r²SCAN+rVV10": 323.0, "optB88-vdW": 323.0, "RPBE": 323.0}], "agreement": {"margin": 25.0, "all methods but RPBE": {"on_each_member's_sign": {"agree": 4, "disagree": 0}, "on_each_pair's_order": {"agree": 4, "disagree": 0, "too_close_to_tell": 2}}, "all methods": {"on_each_member's_sign": {"agree": 4, "disagree": 0}, "on_each_pair's_order": {"agree": 4, "disagree": 0, "too_close_to_tell": 2}}, "r²SCAN+rVV10 against rev-vdW-DF2": {"on_each_member's_sign": {"agree": 4, "disagree": 0}, "on_each_pair's_order": {"agree": 4, "disagree": 0, "too_close_to_tell": 2}, "mean_difference": 12.5, "mean_absolute_difference_as_percent_of_the_mean_size": 2.9, "mean_absolute_difference_in_changes_between_members_as_percent_of_their_mean_size": 11.4}, "optB88-vdW against rev-vdW-DF2": {"on_each_member's_sign": {"agree": 4, "disagree": 0}, "on_each_pair's_order": {"agree": 4, "disagree": 0, "too_close_to_tell": 2}, "mean_difference": -6.25, "mean_absolute_difference_as_percent_of_the_mean_size": 4.4, "mean_absolute_difference_in_changes_between_members_as_percent_of_their_mean_size": 25.7}, "RPBE against rev-vdW-DF2": {"on_each_member's_sign": {"agree": 2, "disagree": 0}, "on_each_pair's_order": {"agree": 0, "disagree": 0, "too_close_to_tell": 1}, "mean_difference": 138.0, "mean_absolute_difference_as_percent_of_the_mean_size": 42.6, "mean_absolute_difference_in_changes_between_members_as_percent_of_their_mean_size": null}}}, {"quantity": "the lowest temperature at which the precursor by itself goes on depositing if its carbon can also become graphite with no barrier, in K", "methods_and_checks": ["Our own mean-field simulations of thermal ALD on one face of the film, every 25 °C from 50 to 650 °C, with rate constants from plane-wave DFT: rev-vdW-DF2's structures and vibrations, and each functional's single points. Doses are 10 Pa of the precursor for 2 s and 100 Pa of each co-reactant for 10 s. optB88-vdW is close kin to rev-vdW-DF2, and RPBE has no dispersion, which can give a molecule a false barrier to landing. The model has only the film's own surface and buries free carbon only where a quantity says so, so it can miss the decomposition that ends a real window. It assumes that by-products never return, so that an uphill cycle can run, that a dose of Si or B limits itself, and that just one layer of a compound film can react in a cycle, and mixes freely. It also assumes that H and a co-reactant's own species don't crowd the precursor's, though in DFT's layers they do. Many windows rest on that, so a note gives rev-vdW-DF2's value with shared crowding where it differs. Each cycle has its own list of steps, whose choice can change a carbon-bearing precursor's growth hundreds of times, and decide whether there is any. A full layer can jam, since a step's products need their whole size in it, which can give a false lack of growth. Growth can be very sensitive to those sizes: making one residue 7% smaller cut one cycle's a hundredfold, and giving fragments that differ only in H their own sizes, in place of one, moved some onsets by over 200 K, in several functionals alike. Growth counts as the film's where it's near its composition, the precursor doesn't go on depositing with its residues, and no one foreign solid stays favoured, with over one atom a nm² of its foreign elements on the face, through all the doses (in unlimited growth, the precursor's) of the last cycle, or of most of the last ones where they swing. One usually is after some dose, so a real film may be impure. Growth doesn't count as self-limited where a longer dose of the precursor, or of a co-reactant with Al or Zn, was found to raise the deposit steeply, to several layers. All four functionals put every checked deposition from a halide, a carbonyl or RuO4 too far uphill, by about half of its enthalpy's mean size, so a lack of growth, or etching, may be false even where they agree. This model missed our pass mark against published processes (70% of each outcome right, and temperatures within 50 K, better than guessing their median and 75% in order). So did an earlier version, whose cases guided its changes. It ran at its own doses, on flat faces, and is fitted to no case, but wasn't built blind to any. Growth counted, self-limited or not, at any temperature that the paper tried, unless one foreign solid stayed favoured. The figures are rev-vdW-DF2's. Its new cases are too few for a pass. Of 6 processes that grew the metal, it grew it in 3, but all of those are just old cases with one more dose. In 6 that grew an oxide or a nitride, it grew no metal, but nothing else either. For 7 precursors, its temperatures of decomposition were a mean 219 K from the published ones (42% of the absolute temperature; +162 K with its sign), or 120 K (23%; +40 K) if their carbon can become graphite, against 85 K for guessing their median. Many of the published ones are only upper bounds, and one is disputed. On the old cases, which are no test of the changes, it grew the metal in 19 of the 24 that did (RPBE in 4, and rev-vdW-DF2 in 2 if every adsorbate crowds every other), and wrongly in 3 of the 11 that didn't. It was off by 78 K (16%; +58 K) in 18 lowest reported temperatures of growth, against 47 K for guessing, and by 267 K (50%; +255 K) in 8 of decomposition, or 126 K (24%; +37 K) with graphite, against 86 K. Temperatures outside 50 to 650 °C count as those ends, and without graphite 9 of the 15 precursors didn't decompose below 650 °C. Most of the processes that grew the metal burn the ligands of Ru, Rh or Ir, and none confirms the model's growth from a chloride, or of a silicide or an aluminide. The model also missed our pass mark on published processes for Co, Cu, Ni, Pt, W and four nitrides, with no silicide or aluminide among them. They were listed beforehand, but the model was then changed after runs on closely related cycles, and a few weren't calculated. In rev-vdW-DF2 it grew the metal in 13 of 15 that did (7 if every adsorbate crowds every other, and 4 in RPBE), though two of those were only a Cu precursor's own decomposition. The count stayed at 13 until more of nitrogen's steps were added, which made it 14, but that came after these results had been seen, so the gain is no test. It grew the metal in just 2 of 12 more that had been set aside as poorer tests. It grew a conducting nitride in 2 of 10 that did, and only from 450 °C. Of 28 that gave an oxide, another nitride or nothing, it wrongly grew the conductor in 11 (4 with that crowding), and nothing in 14. With O₂ or O₃ as the only co-reactant, all 12 processes of Co, Cu, Ni and W really gave oxides, but it gave the metal in 7. It was off by a mean 122 K (23% of the absolute temperature; +89 K with its sign) in 11 lowest reported temperatures of growth, most of all on the nitrides, against 79 K for guessing their median. In 11 temperatures of decomposition, many only bounds and none on Cu or Ni, it was off by 264 K (51%; +264 K), or 135 K (26%; +84 K) with graphite, against 66 K. Those figures count as 650 °C the 2 that didn't grow below that, and the 7 that didn't decompose (1 with graphite)."], "members": [{"member": "NiSi(010)", "note": "Perhaps lower in rev-vdW-DF2 and optB88-vdW. Any metal from the precursor by itself grows at this compound face's rates, though it would soon cover the face, so such growth may be false. The precursor's carbon has no sink in the model's main runs, so any that stays shuts the face, and limits the growth by assumption. A lack of deposition by the precursor alone, or a window's upper end, is therefore no sign that it's stable. In the other limit, if its carbon can also become graphite with no barrier, which may be too easy, the precursor alone first goes on depositing at 50 °C in rev-vdW-DF2. Only bare C atoms and chains become graphite, so any other fragments can jam the face, and delay that by over 100 K. Near or below the simulated amounts of Ni*, DFT's layers rebuild the face or react, so their saturation is unsure, and a real face may go on reacting.", "rev-vdW-DF2": 323.0, "r²SCAN+rVV10": 348.0, "optB88-vdW": 323.0, "RPBE": 598.0}, {"member": "NiSi(111)", "note": "No temperature can be given in RPBE. Any metal from the precursor by itself grows at this compound face's rates, though it would soon cover the face, so such growth may be false. The precursor's carbon has no sink in the model's main runs, so any that stays shuts the face, and limits the growth by assumption. A lack of deposition by the precursor alone, or a window's upper end, is therefore no sign that it's stable. In the other limit, if its carbon can also become graphite with no barrier, which may be too easy, the precursor alone first goes on depositing at 250 °C in rev-vdW-DF2. Only bare C atoms and chains become graphite, so any other fragments can jam the face, and delay that by over 100 K.", "rev-vdW-DF2": 523.0, "r²SCAN+rVV10": 548.0, "optB88-vdW": 548.0}, {"member": "NiSi₂(111)", "note": "No temperature can be given in RPBE. With shared crowding, none. Any metal from the precursor by itself grows at this compound face's rates, though it would soon cover the face, so such growth may be false. The precursor's carbon has no sink in the model's main runs, so any that stays shuts the face, and limits the growth by assumption. A lack of deposition by the precursor alone, or a window's upper end, is therefore no sign that it's stable. In the other limit, if its carbon can also become graphite with no barrier, which may be too easy, the precursor alone first goes on depositing at 275 °C in rev-vdW-DF2. Only bare C atoms and chains become graphite, so any other fragments can jam the face, and delay that by over 100 K. Near or below the simulated amounts of Ni*, DFT's layers rebuild the face or react, so their saturation is unsure, and a real face may go on reacting.", "rev-vdW-DF2": 548.0, "r²SCAN+rVV10": 548.0, "optB88-vdW": 498.0}, {"member": "δ-Ni₂Si(100)", "note": "Perhaps lower in rev-vdW-DF2, r²SCAN+rVV10, optB88-vdW and RPBE. Any metal from the precursor by itself grows at this compound face's rates, though it would soon cover the face, so such growth may be false. The precursor's carbon has no sink in the model's main runs, so any that stays shuts the face, and limits the growth by assumption. A lack of deposition by the precursor alone, or a window's upper end, is therefore no sign that it's stable. In the other limit, if its carbon can also become graphite with no barrier, which may be too easy, the precursor alone first goes on depositing at 50 °C in rev-vdW-DF2. Only bare C atoms and chains become graphite, so any other fragments can jam the face, and delay that by over 100 K.", "rev-vdW-DF2": 323.0, "r²SCAN+rVV10": 323.0, "optB88-vdW": 323.0, "RPBE": 323.0}], "agreement": {"margin": 25.0, "all methods but RPBE": {"on_each_member's_sign": {"agree": 4, "disagree": 0}, "on_each_pair's_order": {"agree": 4, "disagree": 0, "too_close_to_tell": 2}}, "all methods": {"on_each_member's_sign": {"agree": 4, "disagree": 0}, "on_each_pair's_order": {"agree": 4, "disagree": 0, "too_close_to_tell": 2}}, "r²SCAN+rVV10 against rev-vdW-DF2": {"on_each_member's_sign": {"agree": 4, "disagree": 0}, "on_each_pair's_order": {"agree": 4, "disagree": 0, "too_close_to_tell": 2}, "mean_difference": 12.5, "mean_absolute_difference_as_percent_of_the_mean_size": 2.9, "mean_absolute_difference_in_changes_between_members_as_percent_of_their_mean_size": 11.4}, "optB88-vdW against rev-vdW-DF2": {"on_each_member's_sign": {"agree": 4, "disagree": 0}, "on_each_pair's_order": {"agree": 4, "disagree": 0, "too_close_to_tell": 2}, "mean_difference": -6.25, "mean_absolute_difference_as_percent_of_the_mean_size": 4.4, "mean_absolute_difference_in_changes_between_members_as_percent_of_their_mean_size": 25.7}, "RPBE against rev-vdW-DF2": {"on_each_member's_sign": {"agree": 2, "disagree": 0}, "on_each_pair's_order": {"agree": 0, "disagree": 0, "too_close_to_tell": 1}, "mean_difference": 138.0, "mean_absolute_difference_as_percent_of_the_mean_size": 42.6, "mean_absolute_difference_in_changes_between_members_as_percent_of_their_mean_size": null}}}, {"quantity": "the width of the film's window of self-limited growth up to 400 °C, in K (25 for each temperature in it)", "methods_and_checks": ["Our own mean-field simulations of thermal ALD on one face of the film, every 25 °C from 50 to 650 °C, with rate constants from plane-wave DFT: rev-vdW-DF2's structures and vibrations, and each functional's single points. Doses are 10 Pa of the precursor for 2 s and 100 Pa of each co-reactant for 10 s. optB88-vdW is close kin to rev-vdW-DF2, and RPBE has no dispersion, which can give a molecule a false barrier to landing. The model has only the film's own surface and buries free carbon only where a quantity says so, so it can miss the decomposition that ends a real window. It assumes that by-products never return, so that an uphill cycle can run, that a dose of Si or B limits itself, and that just one layer of a compound film can react in a cycle, and mixes freely. It also assumes that H and a co-reactant's own species don't crowd the precursor's, though in DFT's layers they do. Many windows rest on that, so a note gives rev-vdW-DF2's value with shared crowding where it differs. Each cycle has its own list of steps, whose choice can change a carbon-bearing precursor's growth hundreds of times, and decide whether there is any. A full layer can jam, since a step's products need their whole size in it, which can give a false lack of growth. Growth can be very sensitive to those sizes: making one residue 7% smaller cut one cycle's a hundredfold, and giving fragments that differ only in H their own sizes, in place of one, moved some onsets by over 200 K, in several functionals alike. Growth counts as the film's where it's near its composition, the precursor doesn't go on depositing with its residues, and no one foreign solid stays favoured, with over one atom a nm² of its foreign elements on the face, through all the doses (in unlimited growth, the precursor's) of the last cycle, or of most of the last ones where they swing. One usually is after some dose, so a real film may be impure. Growth doesn't count as self-limited where a longer dose of the precursor, or of a co-reactant with Al or Zn, was found to raise the deposit steeply, to several layers. All four functionals put every checked deposition from a halide, a carbonyl or RuO4 too far uphill, by about half of its enthalpy's mean size, so a lack of growth, or etching, may be false even where they agree. This model missed our pass mark against published processes (70% of each outcome right, and temperatures within 50 K, better than guessing their median and 75% in order). So did an earlier version, whose cases guided its changes. It ran at its own doses, on flat faces, and is fitted to no case, but wasn't built blind to any. Growth counted, self-limited or not, at any temperature that the paper tried, unless one foreign solid stayed favoured. The figures are rev-vdW-DF2's. Its new cases are too few for a pass. Of 6 processes that grew the metal, it grew it in 3, but all of those are just old cases with one more dose. In 6 that grew an oxide or a nitride, it grew no metal, but nothing else either. For 7 precursors, its temperatures of decomposition were a mean 219 K from the published ones (42% of the absolute temperature; +162 K with its sign), or 120 K (23%; +40 K) if their carbon can become graphite, against 85 K for guessing their median. Many of the published ones are only upper bounds, and one is disputed. On the old cases, which are no test of the changes, it grew the metal in 19 of the 24 that did (RPBE in 4, and rev-vdW-DF2 in 2 if every adsorbate crowds every other), and wrongly in 3 of the 11 that didn't. It was off by 78 K (16%; +58 K) in 18 lowest reported temperatures of growth, against 47 K for guessing, and by 267 K (50%; +255 K) in 8 of decomposition, or 126 K (24%; +37 K) with graphite, against 86 K. Temperatures outside 50 to 650 °C count as those ends, and without graphite 9 of the 15 precursors didn't decompose below 650 °C. Most of the processes that grew the metal burn the ligands of Ru, Rh or Ir, and none confirms the model's growth from a chloride, or of a silicide or an aluminide. The model also missed our pass mark on published processes for Co, Cu, Ni, Pt, W and four nitrides, with no silicide or aluminide among them. They were listed beforehand, but the model was then changed after runs on closely related cycles, and a few weren't calculated. In rev-vdW-DF2 it grew the metal in 13 of 15 that did (7 if every adsorbate crowds every other, and 4 in RPBE), though two of those were only a Cu precursor's own decomposition. The count stayed at 13 until more of nitrogen's steps were added, which made it 14, but that came after these results had been seen, so the gain is no test. It grew the metal in just 2 of 12 more that had been set aside as poorer tests. It grew a conducting nitride in 2 of 10 that did, and only from 450 °C. Of 28 that gave an oxide, another nitride or nothing, it wrongly grew the conductor in 11 (4 with that crowding), and nothing in 14. With O₂ or O₃ as the only co-reactant, all 12 processes of Co, Cu, Ni and W really gave oxides, but it gave the metal in 7. It was off by a mean 122 K (23% of the absolute temperature; +89 K with its sign) in 11 lowest reported temperatures of growth, most of all on the nitrides, against 79 K for guessing their median. In 11 temperatures of decomposition, many only bounds and none on Cu or Ni, it was off by 264 K (51%; +264 K), or 135 K (26%; +84 K) with graphite, against 66 K. Those figures count as 650 °C the 2 that didn't grow below that, and the 7 that didn't decompose (1 with graphite)."], "members": [{"member": "NiSi(010)", "note": "At 425 °C in RPBE the deposit's ratio of Si to Ni is over an eighth off 1, so some or all of it is another silicide or the metal, though it counts as NiSi. Any metal from the precursor by itself grows at this compound face's rates, though it would soon cover the face, so such growth may be false. The precursor's carbon has no sink in the model's main runs, so any that stays shuts the face, and limits the growth by assumption. A lack of deposition by the precursor alone, or a window's upper end, is therefore no sign that it's stable. In the other limit, if its carbon can also become graphite with no barrier, which may be too easy, the precursor alone first goes on depositing at 50 °C in rev-vdW-DF2. Only bare C atoms and chains become graphite, so any other fragments can jam the face, and delay that by over 100 K. Near or below the simulated amounts of Ni*, DFT's layers rebuild the face or react, so their saturation is unsure, and a real face may go on reacting.", "rev-vdW-DF2": 0.0, "r²SCAN+rVV10": 0.0, "optB88-vdW": 0.0, "RPBE": 0.0}, {"member": "NiSi(111)", "note": "Any metal from the precursor by itself grows at this compound face's rates, though it would soon cover the face, so such growth may be false. The precursor's carbon has no sink in the model's main runs, so any that stays shuts the face, and limits the growth by assumption. A lack of deposition by the precursor alone, or a window's upper end, is therefore no sign that it's stable. In the other limit, if its carbon can also become graphite with no barrier, which may be too easy, the precursor alone first goes on depositing at 250 °C in rev-vdW-DF2. Only bare C atoms and chains become graphite, so any other fragments can jam the face, and delay that by over 100 K. ", "rev-vdW-DF2": 0.0, "r²SCAN+rVV10": 0.0, "optB88-vdW": 0.0, "RPBE": 0.0}, {"member": "NiSi₂(111)", "note": "Any metal from the precursor by itself grows at this compound face's rates, though it would soon cover the face, so such growth may be false. The precursor's carbon has no sink in the model's main runs, so any that stays shuts the face, and limits the growth by assumption. A lack of deposition by the precursor alone, or a window's upper end, is therefore no sign that it's stable. In the other limit, if its carbon can also become graphite with no barrier, which may be too easy, the precursor alone first goes on depositing at 275 °C in rev-vdW-DF2. Only bare C atoms and chains become graphite, so any other fragments can jam the face, and delay that by over 100 K. Near or below the simulated amounts of Ni*, DFT's layers rebuild the face or react, so their saturation is unsure, and a real face may go on reacting.", "rev-vdW-DF2": 0.0, "r²SCAN+rVV10": 0.0, "optB88-vdW": 0.0, "RPBE": 0.0}, {"member": "δ-Ni₂Si(100)", "note": "Any metal from the precursor by itself grows at this compound face's rates, though it would soon cover the face, so such growth may be false. The precursor's carbon has no sink in the model's main runs, so any that stays shuts the face, and limits the growth by assumption. A lack of deposition by the precursor alone, or a window's upper end, is therefore no sign that it's stable. In the other limit, if its carbon can also become graphite with no barrier, which may be too easy, the precursor alone first goes on depositing at 50 °C in rev-vdW-DF2. Only bare C atoms and chains become graphite, so any other fragments can jam the face, and delay that by over 100 K. NiI2 leaves as fast as its vapour pressure in the model allows at 275 to 400 °C in r²SCAN+rVV10. That rate is an upper bound, and the pressure can be several powers of ten off, so any etching, onset or end of growth there is unsure. Near or below the simulated amounts of Si*, DFT's layers rebuild the face or react, so their saturation is unsure, and a real face may go on reacting.", "rev-vdW-DF2": 0.0, "r²SCAN+rVV10": 0.0, "optB88-vdW": 0.0, "RPBE": 0.0}], "agreement": {"margin": 25.0, "all methods but RPBE": {"on_each_member's_sign": {"agree": 0, "disagree": 0, "too_close_to_tell": 4}, "on_each_pair's_order": {"agree": 0, "disagree": 0, "too_close_to_tell": 6}}, "all methods": {"on_each_member's_sign": {"agree": 0, "disagree": 0, "too_close_to_tell": 4}, "on_each_pair's_order": {"agree": 0, "disagree": 0, "too_close_to_tell": 6}}, "r²SCAN+rVV10 against rev-vdW-DF2": {"on_each_member's_sign": {"agree": 0, "disagree": 0, "too_close_to_tell": 4}, "on_each_pair's_order": {"agree": 0, "disagree": 0, "too_close_to_tell": 6}, "mean_difference": 0.0, "mean_absolute_difference_as_percent_of_the_mean_size": null, "mean_absolute_difference_in_changes_between_members_as_percent_of_their_mean_size": null}, "optB88-vdW against rev-vdW-DF2": {"on_each_member's_sign": {"agree": 0, "disagree": 0, "too_close_to_tell": 4}, "on_each_pair's_order": {"agree": 0, "disagree": 0, "too_close_to_tell": 6}, "mean_difference": 0.0, "mean_absolute_difference_as_percent_of_the_mean_size": null, "mean_absolute_difference_in_changes_between_members_as_percent_of_their_mean_size": null}, "RPBE against rev-vdW-DF2": {"on_each_member's_sign": {"agree": 0, "disagree": 0, "too_close_to_tell": 4}, "on_each_pair's_order": {"agree": 0, "disagree": 0, "too_close_to_tell": 6}, "mean_difference": 0.0, "mean_absolute_difference_as_percent_of_the_mean_size": null, "mean_absolute_difference_in_changes_between_members_as_percent_of_their_mean_size": null}}}]}